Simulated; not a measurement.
{"formula": "Au4SiP8", "space_group": "I4_1/a", "property": "orbital make-up of the electronic states", "method": {"name": "r²SCAN, with Löwdin's projections of the states", "program": "our DFT code", "known_error": "In our tests on 61 crystals, our DFT code and VASP agreed within 0.05 eV on a centre and 1 point on a share nine times in ten, but another choice of orbitals often changes a share by 10 to 60% of itself, and typically moves a centre by 0.1 eV, or by 0.3 for an early metal's d and 0.7 for a metal's p."}, "notes": ["Our DFT code projects the states on free atoms' orbitals, made orthogonal by Löwdin's method, and our own script averages over energy, so counts and shares are approximate.", "A shell's centre is the mean energy of the middle 80% of its filled states, over all its element's atoms, and its marks are the means around their 10% and 90% points. Its count includes its share of the bonds, so a formally empty shell has one too.", "Energies are from the valence-band top, and states are counted down to −12 eV, or −17 for Si 3p and P 3p. A shell may have gaps between its marks, so its centre is a mean and needn't be a level. Weight in a distant band can pull a mark far out, and the centre too.", "The shares of the highest filled and the lowest empty state are means over any states that are degenerate with them. Those within 0.3 eV can differ, since a flatter band nearby can outweigh that state.", "The rest of the states lies in shells that aren't named, such as most elements' outer s, or in no orbital, as between the atoms. At the lowest empty state it is so large that the named shells are a poor description. Most metals' empty p shells aren't projected on, so their neighbours' counts and shares take in part of that weight.", "These states are calculated without spin–orbit coupling, which would split Au 5d."], "structure": {"origin_choice": 2, "cell": {"a": 12.94, "c": 5.897}, "sites": [["Au", "16f", 0.0341, 0.0639, 0.6949], ["Si", "4a", 0, 0.25, 0.125], ["P", "16f", 0.0936, 0.1471, 0.36], ["P", "16f", 0.1599, 0.4722, 0.0938]], "relaxed_in": "r²SCAN", "starting_structure": "a guess, made by putting other elements into another crystal's structure, and relaxing or resizing it with learned potentials"}, "values": {"filled_shells": {"Au 5d": {"electrons_per_atom": 9.6, "centre_eV": -4.46, "lower_mark_eV": -6.2, "upper_mark_eV": -2.2}, "Si 3p": {"electrons_per_atom": 2.5, "centre_eV": -5.8, "lower_mark_eV": null, "upper_mark_eV": -2.0}, "P 3p": {"electrons_per_atom": 3.6, "centre_eV": -4.74, "lower_mark_eV": -9.4, "upper_mark_eV": -1.0}}, "shares_within_0.3_eV_of_the_valence_band_top_percent": {"P 3p": 60, "Au 5d": 22, "Si 3p": 2, "the rest": 16}, "shares_within_0.3_eV_of_the_conduction_band_bottom_percent": {"P 3p": 53, "Au 5d": 5, "Si 3p": 4, "the rest": 39}, "shares_of_the_highest_filled_state_percent": {"P 3p": 62, "Au 5d": 22, "Si 3p": 3, "the rest": 14}, "shares_of_the_lowest_empty_state_percent": {"P 3p": 52, "Au 5d": 5, "Si 3p": 3, "the rest": 40}}, "ground_state": {"method": "r²SCAN", "program": "our DFT code", "energy_above_hull_meV_per_atom": 83, "magnetic_order": "none"}, "notes_on_the_results": {"notes": ["Part of Si 3p lies far down, among the s bands, which pull its lower mark down to −12.2 eV, so that isn't given as a value.", "The remaining notes are on the crystal's structure and ground state.", "At its size, the gap in r²SCAN is typically 20 to 40% too narrow, by our tests, and can be under half the real one."]}, "run_times": {"this_property": ["Our DFT code, r²SCAN single point with density of states (26 atoms, 6×6×6 k-mesh, 11×11×11 k-mesh for the density of states): 97 s on 16 vCPUs (AMD EPYC)."]}}